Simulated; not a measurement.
{"series": "Adsorption of the chlorosilanes on β-Si₃N₄(10-10) with 4.5 NH₂ and 4.5 NH per nm²", "what_changes": "the number of Cl", "about": "These values are gathered from the members' own records, and the series may have further members that aren't given here. A pair of members is compared in the methods that have both. The methods disagree on it if two put it in opposite orders, each by more than any stated margin, and it's otherwise too close to tell if one is within that margin. Signs are counted likewise. A percentage is null where the mean size is within the margin. Agreement between methods doesn't show that they're right.", "quantities": [{"quantity": "adsorption energy, in eV", "methods_and_checks": ["Plane-wave PAW DFT, with one adsorbate in a periodic slab's cell. A learned potential proposed the poses, r²SCAN+rVV10 relaxed the best, and the other functionals took its lowest structure, which they relaxed again on metals and left as it was elsewhere, so another form may be lower in them. Each value is for the lowest structure found in which the adsorbate stays whole, counted from the clean slab and the free adsorbate, and is negative for binding. A member that reacted in every start, or in effect in its lowest structure, is missing. Reactions weren't searched for and no barrier was calculated, so a member with no remark on a lower product may be only metastable too. Members can also differ in their cell, as each one's coverage shows, and unlike surfaces in their slab's thickness and in how fully they're ended."], "members": [{"member": "SiH4", "note": "0.8 per nm²; no bond to the surface; its class is unchecked against measurements", "r²SCAN+rVV10": -0.29, "rev-vdW-DF2": -0.28, "RPBE-D3": -0.31, "HSE06-D3": -0.39, "ωB97M-V": -0.33}, {"member": "SiH2Cl2", "note": "0.8 per nm²; Si bonded to the surface's N at 2.02 Å; its class is unchecked against measurements", "r²SCAN+rVV10": -0.91, "rev-vdW-DF2": -0.84, "RPBE-D3": -0.8, "HSE06-D3": -1.12, "ωB97M-V": -0.94}, {"member": "SiCl4", "note": "0.8 per nm²; Si bonded to the surface's N at 1.93 Å; its class is unchecked against measurements", "r²SCAN+rVV10": -0.84, "rev-vdW-DF2": -0.74, "RPBE-D3": -0.67, "HSE06-D3": -1.04, "ωB97M-V": -0.94}], "agreement": {"margin": 0.05, "all methods": {"on_each_member's_sign": {"agree": 3, "disagree": 0}, "on_each_pair's_order": {"agree": 2, "disagree": 0, "too_close_to_tell": 1}}, "rev-vdW-DF2 against r²SCAN+rVV10": {"on_each_member's_sign": {"agree": 3, "disagree": 0}, "on_each_pair's_order": {"agree": 3, "disagree": 0}, "mean_difference": 0.06, "mean_absolute_difference_as_percent_of_the_mean_size": 8.8, "mean_absolute_difference_in_changes_between_members_as_percent_of_their_mean_size": 14.5}, "RPBE-D3 against r²SCAN+rVV10": {"on_each_member's_sign": {"agree": 3, "disagree": 0}, "on_each_pair's_order": {"agree": 3, "disagree": 0}, "mean_difference": 0.0867, "mean_absolute_difference_as_percent_of_the_mean_size": 14.7, "mean_absolute_difference_in_changes_between_members_as_percent_of_their_mean_size": 30.6}, "HSE06-D3 against r²SCAN+rVV10": {"on_each_member's_sign": {"agree": 3, "disagree": 0}, "on_each_pair's_order": {"agree": 3, "disagree": 0}, "mean_difference": -0.17, "mean_absolute_difference_as_percent_of_the_mean_size": 25.0, "mean_absolute_difference_in_changes_between_members_as_percent_of_their_mean_size": 17.7}, "ωB97M-V against r²SCAN+rVV10": {"on_each_member's_sign": {"agree": 3, "disagree": 0}, "on_each_pair's_order": {"agree": 2, "disagree": 0, "too_close_to_tell": 1}, "mean_difference": -0.0567, "mean_absolute_difference_as_percent_of_the_mean_size": 8.3, "mean_absolute_difference_in_changes_between_members_as_percent_of_their_mean_size": 11.3}}}]}